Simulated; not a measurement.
{"property": "nucleation of a metal on a surface: a small cluster, flat against heaped", "metal": "Al", "atoms": 4, "substrate": "TiN(111), with a full layer of F in the places of the next N", "series": ["Al clusters on TiN(111), with a full layer of F in the places of the next N, by the number of atoms", "Clusters of 4 atoms on TiN(111), with a full layer of F in the places of the next N, by the metal", "Clusters of 4 Al atoms, by the substrate"], "slab": "The slab was cut from the bulk crystal, with 7 atomic layers, of which 4 are Ti. The lowest 3 are held at the bulk's places. A held layer of O covers its back. Its cell has 108 atoms. The full, ordered layer is an idealised ending.", "method": "Plane-wave PAW DFT, with a dipole correction, a 3×3 k-mesh and 0.15 eV of Gaussian smearing, from which the energies are extrapolated to none. r²SCAN+rVV10 (cutoff 570 eV) chose the structures. RPBE (510 eV) and PBEsol (510 eV) relaxed those again wherever they give a value, with no wider search. All are on r²SCAN+rVV10's lattice. In the DFT code each final energy had a search for lower electronic states with collinear spins, which doesn't try every magnetic order. There is no spin–orbit, zero-point or thermal term, and no vibrations were calculated. The free atom is in each method's lowest state, which needn't be the real atom's.", "search": "The learned potentials PET-MAD-S v1.6.0 and PET-OMat-S v1.0.0 (with D3) and a third one relaxed 522 random, grown and altered starts, some of them as deep as the lone adatom, and any that split or came within 4.3 Å of its periodic image was dropped. r²SCAN+rVV10 at 450 eV on a 2×2 k-mesh shifted off Γ began to relax 32 of their low structures, and went on with 11, of which 5 had the full settings. A potential also chose some of the relaxations' steps, but every structure here ends on DFT's own forces (at most 0.06 eV/Å, or 0.08 in the other relaxed methods).", "definitions": "A cluster is heaped if an atom sits on top of others, or stands over 1.2 Å above one and clearly further from the slab, so an upright one counts. Any other is called flat, and can be tilted, puckered or even three-dimensional. Either may be a saddle. One under which a bond of the slab has parted counts apart, as reacted. Reactions, alloying and defects weren't searched for. But for their difference, the energies are of the lower of flat and heaped, and a positive binding is a gain.", "known_errors": "This method missed our own marks against measurements. In r²SCAN+rVV10, dimers' binding on metals had a median error of 47% (0.09 eV; always guessing the measured median gives 34%), too strong in 6 of 14, with the right sign in 10 of 11 changes over 0.1 eV. Lone atoms' binding, nearly all on metals, had a median error of 26% (0.53 eV; always guessing the measured median gives 15%), too strong in 21 of 26, with the right sign in 48 of 62 changes over 0.1 eV. Whether the flat cluster of six is the lower gave the observed wetting in 50 of 59 pairs, and wrongly said 'wets' in 9 and 'does not wet' in 0, while guessing that metals alone are wetted gets 50. No nitride, silica or passivated face was among these. A search of twice the effort from another seed, on 25 random pairs of this sort, ended over 0.1 eV lower for 8 of 129 structures and as much higher for 1 (by at most 1.2 eV, or 11% of that one's binding against free atoms). It found 6 forms that the first hadn't, and missed 3. With a denser mesh (and a metal one layer thicker) or a wider sheet, the binding per atom of 12 clusters of four against free atoms moved by at most 0.09 eV (2%). Heaped less flat moved by at most 0.11 eV (10% of its mean size), but for one case whose new search missed the lowest heap, by 2.0 eV.", "doubts": ["Some of these results are doubtful; see the notes after them."], "energies_eV": {"heaped less flat, for the whole cluster (positive if flat is lower)": {"r²SCAN+rVV10": -0.06, "RPBE": -0.06, "PBEsol": -0.24}, "binding per atom, against lone adatoms": {"r²SCAN+rVV10": 0.68, "RPBE": 0.49, "PBEsol": 0.57}, "binding of the last atom, against a lone adatom": {"r²SCAN+rVV10": 1.24, "RPBE": 1.07, "PBEsol": 1.19}, "energy per atom over the bulk metal": {"r²SCAN+rVV10": 1.98, "RPBE": 1.67, "PBEsol": 1.99}, "binding per atom, against free atoms": {"r²SCAN+rVV10": 1.75, "RPBE": 1.49, "PBEsol": 1.82}, "binding against two clusters, of 2 and 2 atoms": {"r²SCAN+rVV10": 2.35, "RPBE": 2.18, "PBEsol": 2.42}}, "agreement_on_the_sign": {"heaped less flat, for the whole cluster (positive if flat is lower)": "all 3 methods agree", "binding per atom, against lone adatoms": "all 3 methods agree"}, "reacted_over_the_lowest_intact_in_r²SCAN+rVV10_eV": -3.56, "structures_in_r²SCAN+rVV10": {"surface_cell_ang": [[10.35, 0.0], [-5.17, 8.96]], "flat": {"shape": "planar", "raised_atoms": 0, "distances_between_neighbours_ang": [2.54, 2.54, 2.55, 2.55, 2.83], "each_atom's_nearest_in_the_slab_ang": ["F 3.47", "F 3.44", "F 3.81", "F 3.41"], "heights_over_the_clean_slab's_highest_atom_but_H_ang": [3.31, 3.34, 3.42, 3.3], "largest_move_of_a_slab_atom_but_H_ang": 0.03, "bader_charge_e": 0.13, "atoms'_Hirshfeld_moments_muB": [0.3, 0.7, 0.7, 0.3], "moment_of_the_cell_muB": 2.0, "work_function_eV": 4.37, "binding_within_the_cluster_lifted_off_and_frozen_eV": 6.53, "binding_of_that_frozen_cluster_to_the_slab_eV": 0.43, "distance_to_its_periodic_image_ang": 6.5, "atoms_from_its_middle_ang": ["Al 0.39 -2.08 -0.03", "Al 1.39 0.26 0.00", "Al -1.39 -0.26 0.08", "Al -0.40 2.08 -0.04"], "nearest_slab_atoms_ang": ["F -0.51 1.35 -3.37", "F 2.10 -0.16 -3.35", "F -0.51 -1.67 -3.36", "F -3.09 -0.16 -3.33", "F 2.08 -3.15 -3.33"]}, "heaped": {"shape": "planar", "raised_atoms": 3, "distances_between_neighbours_ang": [2.51, 2.51, 2.53, 2.54, 2.69], "each_atom's_nearest_in_the_slab_ang": ["F 3.71", "F 4.57", "F 3.72", "F 1.88"], "heights_over_the_clean_slab's_highest_atom_but_H_ang": [3.53, 4.87, 3.56, 2.18], "largest_move_of_a_slab_atom_but_H_ang": 0.3, "bader_charge_e": 0.52, "atoms'_Hirshfeld_moments_muB": [0.1, 0.1, 0.1, 0.1], "moment_of_the_cell_muB": 0.4, "work_function_eV": 4.1, "binding_within_the_cluster_lifted_off_and_frozen_eV": 6.5, "binding_of_that_frozen_cluster_to_the_slab_eV": 0.52, "distance_to_its_periodic_image_ang": 6.5, "atoms_from_its_middle_ang": ["Al 1.61 -1.40 -0.01", "Al -0.02 -0.04 1.34", "Al -1.63 1.39 0.03", "Al 0.03 0.06 -1.35"], "nearest_slab_atoms_ang": ["F 0.05 0.08 -3.23"]}, "reacted": {"shape": "three-dimensional", "distances_between_neighbours_ang": [2.57, 2.58, 2.61, 2.78, 3.04], "each_atom's_nearest_in_the_slab_ang": ["F 1.68", "F 1.89", "F 1.67", "F 1.82"], "heights_over_the_clean_slab's_highest_atom_but_H_ang": [1.11, 2.87, 1.11, 1.02], "slab_bonds_parted": {"F–Ti": 9}, "largest_move_of_a_slab_atom_but_H_ang": 2.51, "atoms'_Hirshfeld_moments_muB": [0.0, 0.0, 0.0, 0.0], "moment_of_the_cell_muB": 0.0, "work_function_eV": 4.71, "distance_to_its_periodic_image_ang": 6.5, "atoms_from_its_middle_ang": ["Al 0.12 -1.39 -0.42", "Al 1.94 0.29 1.34", "Al -2.14 -0.09 -0.42", "Al 0.08 1.19 -0.51"], "nearest_slab_atoms_ang": ["F -3.51 -0.05 0.54", "F 0.80 -2.64 0.46", "F 1.17 1.91 0.76", "Ti -1.46 1.41 -2.69", "Ti 1.10 -0.08 -2.72", "Ti -1.46 -1.54 -2.69", "Ti 1.09 2.89 -2.74", "Ti -4.04 -0.08 -2.73", "Ti 1.10 -3.04 -2.72", "F 3.00 -0.06 -1.52", "F -2.44 3.05 -1.54", "F -2.42 -3.20 -1.54", "F -4.96 -1.59 -1.54"]}}, "lone_adatom": {"binding_against_the_free_atom_eV": {"r²SCAN+rVV10": 1.08, "RPBE": 1.0, "PBEsol": 1.25}, "in_r²SCAN+rVV10": {"each_atom's_nearest_in_the_slab_ang": ["F 1.86, F 2.04"], "heights_over_the_clean_slab's_highest_atom_but_H_ang": [1.84], "largest_move_of_a_slab_atom_but_H_ang": 0.83, "bader_charge_e": 1.02, "atoms'_Hirshfeld_moments_muB": [0.0], "moment_of_the_cell_muB": 0.0, "work_function_eV": 3.88}}, "free_atom's_unpaired_electrons": {"r²SCAN+rVV10": 1.0, "RPBE": 1.0, "PBEsol": 1.0}, "bulk_metal_cohesive_energy_eV": {"r²SCAN+rVV10": 3.74, "RPBE": 3.16, "PBEsol": 3.81}, "clean_slab_in_r²SCAN+rVV10": {"work_function_eV": 4.28}, "other_runs": "Those of the lone adatom, the clean slab and the other references are in this pair's record of two atoms, and each smaller cluster's in its own.", "notes_on_the_results": {"doubts": ["The lone adatom is only metastable. A separate search found one that stretches or opens a bond of the surface, and is more strongly bound by 0.35 eV in r²SCAN+rVV10 (25% of its binding).", "With 2, 3 and 4 Al a reacted structure lies lower in r²SCAN+rVV10, so the intact ones that the energies use are only metastable."]}, "run_times": ["relaxations with a learned potential, and not DFT, 5 runs (112 atoms): 2 to 22 s each on one shared H100.", "search for a cluster's structures on the learned potential PET-MAD-S v1.6.0 (112 atoms): 436 s on 8 vCPUs (Intel Xeon).", "search for a cluster's structures on the learned potential PET-OMat-S v1.0.0 (112 atoms): 466 s on 8 vCPUs (AMD EPYC).", "r²SCAN+rVV10 points of a first look at a cluster, in the DFT code, 9 runs (112 atoms): 98 to 253 s each on 8 vCPUs (AMD EPYC, AMD EPYC 9755, Intel Xeon).", "r²SCAN+rVV10 points of a first look at a cluster (first steps chosen on PET-MAD-S v1.6.0, corrected to them), in the DFT code, 10 runs (112 atoms): 102 to 266 s each on 8 vCPUs (AMD EPYC, AMD EPYC 9755, Intel Xeon).", "r²SCAN+rVV10 points of a first look at a cluster (first steps chosen on PET-OMat-S v1.0.0, corrected to them), in the DFT code, 13 runs (112 atoms): 94 to 506 s each on 8 vCPUs (AMD EPYC, AMD EPYC 9755, Intel Xeon).", "r²SCAN+rVV10 points that relax a cluster (first steps chosen on PET-OMat-S v1.0.0, corrected to them), in the DFT code, 4 runs (112 atoms): 213 to 410 s each on 8 vCPUs (AMD EPYC, Intel Xeon).", "r²SCAN+rVV10 points that relax a cluster, with the search for lower states (first steps chosen on PET-OMat-S v1.0.0, corrected to them), in the DFT code, 2 runs (112 atoms): 1,916 to 2,112 s each on 32 vCPUs (AMD EPYC, Intel Xeon).", "r²SCAN+rVV10 points that relax a cluster, with the search for lower states, in the DFT code, 2 runs (112 atoms): 1,236 to 2,794 s each on 32 vCPUs (AMD EPYC, Intel Xeon).", "r²SCAN+rVV10 points that relax a cluster, with the search for lower states (first steps chosen on PET-MAD-S v1.6.0, corrected to them), in the DFT code (112 atoms): 487 s on 32 vCPUs (AMD EPYC).", "search for a cluster's structures at the lone adatom's depth, on the learned potential PET-MAD-S v1.6.0 (112 atoms): 256 s on 16 vCPUs (AMD EPYC).", "search for a cluster's structures at the lone adatom's depth, on the learned potential PET-OMat-S v1.0.0 (112 atoms): 133 s on 16 vCPUs (Intel Xeon).", "r²SCAN+rVV10 points that relax a cluster (first steps chosen on PET-MAD-S v1.6.0, corrected to them), in the DFT code (112 atoms): 174 s on 8 vCPUs (AMD EPYC).", "RPBE points that relax a cluster, with the search for lower states (first steps chosen on PET-OMat-S v1.0.0, corrected to them), in the DFT code, 2 runs (112 atoms): 551 to 691 s each on 32 vCPUs (AMD EPYC, Intel Xeon).", "PBEsol points that relax a cluster, with the search for lower states (first steps chosen on PET-OMat-S v1.0.0, corrected to them), in the DFT code, 2 runs (112 atoms): 417 to 572 s each on 32 vCPUs (AMD EPYC).", "r²SCAN+rVV10 single points of a cluster lifted off its slab, with the search for lower states, in the DFT code, 2 runs (4 atoms): 105 to 357 s each on 8 vCPUs (AMD EPYC 9755, Intel Xeon)."]}